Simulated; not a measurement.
{"series": "Paramagnetic pairs with Mg on a site of B in bulk hexagonal BN, at the charge 0", "what_changes": "its partner (a small v is a vacancy)", "about": "These values are gathered from the members' own records, and the series may have further members that aren't given here. A pair of members is compared in the methods that have both. The methods disagree on it if two put it in opposite orders, each by more than any stated margin, and it's otherwise too close to tell if one is within that margin. Signs are counted likewise. A percentage is null where the mean size is within the margin. Agreement between methods doesn't show that they're right.", "quantities": [{"quantity": "the principal hyperfine coupling of ¹¹B, for the shell and along the axis where it's largest in HSE06, in MHz", "methods_and_checks": ["These are calculated by DFT in VASP, in HSE06, a dielectric-dependent PBE0, r²SCAN and PBEsol, all at HSE06's static structure, with no spin–orbit coupling. Even in the hybrids, a small isotropic part can be off by tens of per cent or more for that reason, as each record's tests on radicals show. Each cell has one k-point. For the same spin density a coupling goes as 1/S. Against measured couplings, HSE06's median error in size was 7% for nuclei other than transition-metal guests' own, which passed our check, and 39% for those, which missed it: d³ and d⁵ ions were too small, and the d⁷ and d⁸ ions of Co, Ni and Cu too large."], "members": [{"member": "B_N, S = 1/2", "HSE06": 215.0, "DD-PBE0": 215.0, "r²SCAN": 249.0, "PBEsol": 199.0}, {"member": "N_B, S = 1/2", "HSE06": -5.79, "DD-PBE0": -5.7, "r²SCAN": -3.99, "PBEsol": -4.84}], "agreement": {"margin": 1.0, "all methods": {"on_each_member's_sign": {"agree": 2, "disagree": 0}, "on_each_pair's_order": {"agree": 1, "disagree": 0}}, "DD-PBE0 against HSE06": {"on_each_member's_sign": {"agree": 2, "disagree": 0}, "on_each_pair's_order": {"agree": 1, "disagree": 0}, "mean_difference": 0.045, "mean_absolute_difference_as_percent_of_the_mean_size": 0.0, "mean_absolute_difference_in_changes_between_members_as_percent_of_their_mean_size": 0.0}, "r²SCAN against HSE06": {"on_each_member's_sign": {"agree": 2, "disagree": 0}, "on_each_pair's_order": {"agree": 1, "disagree": 0}, "mean_difference": 17.9, "mean_absolute_difference_as_percent_of_the_mean_size": 16.2, "mean_absolute_difference_in_changes_between_members_as_percent_of_their_mean_size": 14.6}, "PBEsol against HSE06": {"on_each_member's_sign": {"agree": 2, "disagree": 0}, "on_each_pair's_order": {"agree": 1, "disagree": 0}, "mean_difference": -7.53, "mean_absolute_difference_as_percent_of_the_mean_size": 7.7, "mean_absolute_difference_in_changes_between_members_as_percent_of_their_mean_size": 7.7}}}, {"quantity": "the principal hyperfine coupling of ¹⁴N, for the shell and along the axis where it's largest in HSE06, in MHz", "methods_and_checks": ["These are calculated by DFT in VASP, in HSE06, a dielectric-dependent PBE0, r²SCAN and PBEsol, all at HSE06's static structure, with no spin–orbit coupling. Even in the hybrids, a small isotropic part can be off by tens of per cent or more for that reason, as each record's tests on radicals show. Each cell has one k-point. For the same spin density a coupling goes as 1/S. Against measured couplings, HSE06's median error in size was 7% for nuclei other than transition-metal guests' own, which passed our check, and 39% for those, which missed it: d³ and d⁵ ions were too small, and the d⁷ and d⁸ ions of Co, Ni and Cu too large."], "members": [{"member": "B_N, S = 1/2", "HSE06": 6.07, "DD-PBE0": 6.11, "r²SCAN": 7.13, "PBEsol": 5.77}, {"member": "N_B, S = 1/2", "HSE06": 105.0, "DD-PBE0": 106.0, "r²SCAN": 111.0, "PBEsol": 77.0}], "agreement": {"margin": 1.0, "all methods": {"on_each_member's_sign": {"agree": 2, "disagree": 0}, "on_each_pair's_order": {"agree": 1, "disagree": 0}}, "DD-PBE0 against HSE06": {"on_each_member's_sign": {"agree": 2, "disagree": 0}, "on_each_pair's_order": {"agree": 1, "disagree": 0}, "mean_difference": 0.52, "mean_absolute_difference_as_percent_of_the_mean_size": 0.9, "mean_absolute_difference_in_changes_between_members_as_percent_of_their_mean_size": 1.0}, "r²SCAN against HSE06": {"on_each_member's_sign": {"agree": 2, "disagree": 0}, "on_each_pair's_order": {"agree": 1, "disagree": 0}, "mean_difference": 3.53, "mean_absolute_difference_as_percent_of_the_mean_size": 6.4, "mean_absolute_difference_in_changes_between_members_as_percent_of_their_mean_size": 5.0}, "PBEsol against HSE06": {"on_each_member's_sign": {"agree": 2, "disagree": 0}, "on_each_pair's_order": {"agree": 1, "disagree": 0}, "mean_difference": -14.2, "mean_absolute_difference_as_percent_of_the_mean_size": 25.5, "mean_absolute_difference_in_changes_between_members_as_percent_of_their_mean_size": 28.0}}}]}